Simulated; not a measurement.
{"series": "Adsorption of the hydrides of Ge, As, Se and Br on bare bixbyite In₂O₃(111)", "what_changes": "the element", "about": "These values are gathered from the members' own records, and the series may have further members that aren't given here. A pair of members is compared in the methods that have both. The methods disagree on it if two put it in opposite orders, each by more than any stated margin, and it's otherwise too close to tell if one is within that margin. Signs are counted likewise. A percentage is null where the mean size is within the margin. Agreement between methods doesn't show that they're right.", "quantities": [{"quantity": "adsorption energy, in eV", "methods_and_checks": ["Plane-wave PAW DFT, with one adsorbate in a periodic slab's cell. A learned potential proposed the poses, r²SCAN+rVV10 relaxed the best, and the other functionals took its lowest structure, which they relaxed again on metals and left as it was elsewhere, so another form may be lower in them. Each value is for the lowest structure found in which the adsorbate stays whole, counted from the clean slab and the free adsorbate, and is negative for binding. A member that reacted in every start, or in effect in its lowest structure, is missing. Reactions weren't searched for and no barrier was calculated, so a member with no remark on a lower product may be only metastable too. Members can also differ in their cell, as each one's coverage shows, and unlike surfaces in their slab's thickness and in how fully they're ended."], "members": [{"member": "GeH4", "note": "0.6 per nm²; no bond to the surface; the search also met a lower product of a reaction, at -0.68 eV in r²SCAN+rVV10; that product may have a partly filled band, so its energy may depend more than usual on the coverage; its class is unchecked against measurements; its own record has a doubt", "r²SCAN+rVV10": -0.47, "rev-vdW-DF2": -0.33, "RPBE-D3": -0.27, "HSE06-D3": -0.5, "ωB97M-V": -0.46}, {"member": "AsH3", "note": "0.6 per nm²; As bonded to the surface's In at 2.97 Å; the search also met a lower product of a reaction, at -1.58 eV in r²SCAN+rVV10; that product may have a partly filled band, so its energy may depend more than usual on the coverage; its class is unchecked against measurements; its own record has a doubt", "r²SCAN+rVV10": -0.61, "rev-vdW-DF2": -0.48, "RPBE-D3": -0.49, "HSE06-D3": -0.68, "ωB97M-V": -0.59}, {"member": "HBr", "note": "0.6 per nm²; Br partly bonded to the surface's In at 3.25 Å; the search also met a lower product of a reaction, at -3.06 eV in r²SCAN+rVV10; its class is unchecked against measurements", "r²SCAN+rVV10": -0.49, "rev-vdW-DF2": -0.39, "RPBE-D3": -0.38, "HSE06-D3": -0.49, "ωB97M-V": -0.49}], "agreement": {"margin": 0.05, "all methods": {"on_each_member's_sign": {"agree": 3, "disagree": 0}, "on_each_pair's_order": {"agree": 2, "disagree": 0, "too_close_to_tell": 1}}, "rev-vdW-DF2 against r²SCAN+rVV10": {"on_each_member's_sign": {"agree": 3, "disagree": 0}, "on_each_pair's_order": {"agree": 2, "disagree": 0, "too_close_to_tell": 1}, "mean_difference": 0.123, "mean_absolute_difference_as_percent_of_the_mean_size": 23.6, "mean_absolute_difference_in_changes_between_members_as_percent_of_their_mean_size": 28.6}, "RPBE-D3 against r²SCAN+rVV10": {"on_each_member's_sign": {"agree": 3, "disagree": 0}, "on_each_pair's_order": {"agree": 2, "disagree": 0, "too_close_to_tell": 1}, "mean_difference": 0.143, "mean_absolute_difference_as_percent_of_the_mean_size": 27.4, "mean_absolute_difference_in_changes_between_members_as_percent_of_their_mean_size": 64.3}, "HSE06-D3 against r²SCAN+rVV10": {"on_each_member's_sign": {"agree": 3, "disagree": 0}, "on_each_pair's_order": {"agree": 2, "disagree": 0, "too_close_to_tell": 1}, "mean_difference": -0.0333, "mean_absolute_difference_as_percent_of_the_mean_size": 6.4, "mean_absolute_difference_in_changes_between_members_as_percent_of_their_mean_size": 50.0}, "ωB97M-V against r²SCAN+rVV10": {"on_each_member's_sign": {"agree": 3, "disagree": 0}, "on_each_pair's_order": {"agree": 2, "disagree": 0, "too_close_to_tell": 1}, "mean_difference": 0.01, "mean_absolute_difference_as_percent_of_the_mean_size": 1.9, "mean_absolute_difference_in_changes_between_members_as_percent_of_their_mean_size": 14.3}}}]}